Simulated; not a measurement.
{"series": "Thermal ALD from Mo(CO)6 and Si2H6", "what_changes": "the film or its face", "about": "These values are gathered from the members' own records, and the series may have further members that aren't given here. A pair of members is compared in the methods that have both. The methods disagree on it if two put it in opposite orders, each by more than any stated margin, and it's otherwise too close to tell if one is within that margin. Signs are counted likewise. A percentage is null where the mean size is within the margin. Agreement between methods doesn't show that they're right.", "quantities": [{"quantity": "the lowest temperature at which the precursor by itself goes on depositing its metal, or a carbide, nitride, oxide or phosphide of it, in K", "methods_and_checks": ["Our own mean-field simulations of thermal ALD on one face of the film, every 25 °C from 50 to 650 °C, with rate constants from plane-wave DFT: rev-vdW-DF2's structures and vibrations, and each functional's single points. Doses are 10 Pa of the precursor for 2 s and 100 Pa of each co-reactant for 10 s. optB88-vdW is close kin to rev-vdW-DF2, and RPBE has no dispersion, which can give a molecule a false barrier to landing. The model has only the film's own surface and buries free carbon only where a quantity says so, so it can miss the decomposition that ends a real window. It assumes that by-products never return, so that an uphill cycle can run, that a dose of Si or B limits itself, and that just one layer of a compound film can react in a cycle, and mixes freely. It also assumes that H and a co-reactant's own species don't crowd the precursor's, though in DFT's layers they do. Many windows rest on that, so a note gives rev-vdW-DF2's value with shared crowding where it differs. Each cycle has its own list of steps, whose choice can change a carbon-bearing precursor's growth hundreds of times, and decide whether there is any. A full layer can jam, since a step's products need their whole size in it, which can give a false lack of growth. Growth can be very sensitive to those sizes: making one residue 7% smaller cut one cycle's a hundredfold, and giving fragments that differ only in H their own sizes, in place of one, moved some onsets by over 200 K, in several functionals alike. Growth counts as the film's where it's near its composition, the precursor doesn't go on depositing with its residues, and no one foreign solid stays favoured, with over one atom a nm² of its foreign elements on the face, through all the doses (in unlimited growth, the precursor's) of the last cycle, or of most of the last ones where they swing. One usually is after some dose, so a real film may be impure. Growth doesn't count as self-limited where a longer dose of the precursor, or of a co-reactant with Al or Zn, was found to raise the deposit steeply, to several layers. All four functionals put every checked deposition from a halide, a carbonyl or RuO4 too far uphill, by about half of its enthalpy's mean size, so a lack of growth, or etching, may be false even where they agree. This model missed our pass mark against published processes (70% of each outcome right, and temperatures within 50 K, better than guessing their median and 75% in order). So did an earlier version, whose cases guided its changes. It ran at its own doses, on flat faces, and is fitted to no case, but wasn't built blind to any. Growth counted, self-limited or not, at any temperature that the paper tried, unless one foreign solid stayed favoured. The figures are rev-vdW-DF2's. Its new cases are too few for a pass. Of 6 processes that grew the metal, it grew it in 3, but all of those are just old cases with one more dose. In 6 that grew an oxide or a nitride, it grew no metal, but nothing else either. For 7 precursors, its temperatures of decomposition were a mean 219 K from the published ones (42% of the absolute temperature; +162 K with its sign), or 120 K (23%; +40 K) if their carbon can become graphite, against 85 K for guessing their median. Many of the published ones are only upper bounds, and one is disputed. On the old cases, which are no test of the changes, it grew the metal in 19 of the 24 that did (RPBE in 4, and rev-vdW-DF2 in 2 if every adsorbate crowds every other), and wrongly in 3 of the 11 that didn't. It was off by 78 K (16%; +58 K) in 18 lowest reported temperatures of growth, against 47 K for guessing, and by 267 K (50%; +255 K) in 8 of decomposition, or 126 K (24%; +37 K) with graphite, against 86 K. Temperatures outside 50 to 650 °C count as those ends, and without graphite 9 of the 15 precursors didn't decompose below 650 °C. Most of the processes that grew the metal burn the ligands of Ru, Rh or Ir, and none confirms the model's growth from a chloride, or of a silicide or an aluminide. The model also missed our pass mark on published processes for Co, Cu, Ni, Pt, W and four nitrides, with no silicide or aluminide among them. They were listed beforehand, but the model was then changed after runs on closely related cycles, and a few weren't calculated. In rev-vdW-DF2 it grew the metal in 13 of 15 that did (7 if every adsorbate crowds every other, and 4 in RPBE), though two of those were only a Cu precursor's own decomposition. The count stayed at 13 until more of nitrogen's steps were added, which made it 14, but that came after these results had been seen, so the gain is no test. It grew the metal in just 2 of 12 more that had been set aside as poorer tests. It grew a conducting nitride in 2 of 10 that did, and only from 450 °C. Of 28 that gave an oxide, another nitride or nothing, it wrongly grew the conductor in 11 (4 with that crowding), and nothing in 14. With O₂ or O₃ as the only co-reactant, all 12 processes of Co, Cu, Ni and W really gave oxides, but it gave the metal in 7. It was off by a mean 122 K (23% of the absolute temperature; +89 K with its sign) in 11 lowest reported temperatures of growth, most of all on the nitrides, against 79 K for guessing their median. In 11 temperatures of decomposition, many only bounds and none on Cu or Ni, it was off by 264 K (51%; +264 K), or 135 K (26%; +84 K) with graphite, against 66 K. Those figures count as 650 °C the 2 that didn't grow below that, and the 7 that didn't decompose (1 with graphite)."], "members": [{"member": "Mo₃Si(110)", "note": "No temperature can be given in rev-vdW-DF2, r²SCAN+rVV10 and RPBE. Any metal from the precursor by itself grows at this compound face's rates, though it would soon cover the face, so such growth may be false. The precursor's carbon has no sink in the model's main runs, so any that stays shuts the face, and limits the growth by assumption. A lack of deposition by the precursor alone, or a window's upper end, is therefore no sign that it's stable. In the other limit, if its carbon can also become graphite with no barrier, which may be too easy, the precursor alone still stops up to 650 °C in rev-vdW-DF2. Other residues, or fragments that don't reach bare C, can still shut the face, so that is no sign of stability either.", "optB88-vdW": 873.0}, {"member": "Mo₅Si₃(110)", "note": "No temperature can be given in RPBE. Any metal from the precursor by itself grows at this compound face's rates, though it would soon cover the face, so such growth may be false. The precursor's carbon has no sink in the model's main runs, so any that stays shuts the face, and limits the growth by assumption. A lack of deposition by the precursor alone, or a window's upper end, is therefore no sign that it's stable. In the other limit, if its carbon can also become graphite with no barrier, which may be too easy, the precursor alone first goes on depositing at 450 °C in rev-vdW-DF2. Only bare C atoms and chains become graphite, so any other fragments can jam the face, and delay that by over 100 K.", "rev-vdW-DF2": 723.0, "r²SCAN+rVV10": 648.0}, {"member": "hexagonal MoSi₂(10-11)", "note": "No temperature can be given in rev-vdW-DF2, r²SCAN+rVV10, optB88-vdW and RPBE. The precursor's carbon has no sink in the model's main runs, so any that stays shuts the face, and limits the growth by assumption. A lack of deposition by the precursor alone, or a window's upper end, is therefore no sign that it's stable. In the other limit, if its carbon can also become graphite with no barrier, which may be too easy, the precursor alone still stops up to 650 °C in rev-vdW-DF2. Other residues, or fragments that don't reach bare C, can still shut the face, so that is no sign of stability either."}, {"member": "tetragonal MoSi₂(110)", "note": "No temperature can be given in RPBE. Any metal from the precursor by itself grows at this compound face's rates, though it would soon cover the face, so such growth may be false. The precursor's carbon has no sink in the model's main runs, so any that stays shuts the face, and limits the growth by assumption. A lack of deposition by the precursor alone, or a window's upper end, is therefore no sign that it's stable. In the other limit, if its carbon can also become graphite with no barrier, which may be too easy, the precursor alone first goes on depositing at 225 °C in rev-vdW-DF2. Only bare C atoms and chains become graphite, so any other fragments can jam the face, and delay that by over 100 K.", "rev-vdW-DF2": 498.0, "r²SCAN+rVV10": 523.0, "optB88-vdW": 498.0}, {"member": "tetragonal MoSi₂(112)", "note": "No temperature can be given in rev-vdW-DF2, r²SCAN+rVV10, optB88-vdW and RPBE. The precursor's carbon has no sink in the model's main runs, so any that stays shuts the face, and limits the growth by assumption. A lack of deposition by the precursor alone, or a window's upper end, is therefore no sign that it's stable. In the other limit, if its carbon can also become graphite with no barrier, which may be too easy, the precursor alone still stops up to 650 °C in rev-vdW-DF2. Other residues, or fragments that don't reach bare C, can still shut the face, so that is no sign of stability either."}]}, {"quantity": "the lowest temperature at which the precursor by itself goes on depositing if its carbon can also become graphite with no barrier, in K", "methods_and_checks": ["Our own mean-field simulations of thermal ALD on one face of the film, every 25 °C from 50 to 650 °C, with rate constants from plane-wave DFT: rev-vdW-DF2's structures and vibrations, and each functional's single points. Doses are 10 Pa of the precursor for 2 s and 100 Pa of each co-reactant for 10 s. optB88-vdW is close kin to rev-vdW-DF2, and RPBE has no dispersion, which can give a molecule a false barrier to landing. The model has only the film's own surface and buries free carbon only where a quantity says so, so it can miss the decomposition that ends a real window. It assumes that by-products never return, so that an uphill cycle can run, that a dose of Si or B limits itself, and that just one layer of a compound film can react in a cycle, and mixes freely. It also assumes that H and a co-reactant's own species don't crowd the precursor's, though in DFT's layers they do. Many windows rest on that, so a note gives rev-vdW-DF2's value with shared crowding where it differs. Each cycle has its own list of steps, whose choice can change a carbon-bearing precursor's growth hundreds of times, and decide whether there is any. A full layer can jam, since a step's products need their whole size in it, which can give a false lack of growth. Growth can be very sensitive to those sizes: making one residue 7% smaller cut one cycle's a hundredfold, and giving fragments that differ only in H their own sizes, in place of one, moved some onsets by over 200 K, in several functionals alike. Growth counts as the film's where it's near its composition, the precursor doesn't go on depositing with its residues, and no one foreign solid stays favoured, with over one atom a nm² of its foreign elements on the face, through all the doses (in unlimited growth, the precursor's) of the last cycle, or of most of the last ones where they swing. One usually is after some dose, so a real film may be impure. Growth doesn't count as self-limited where a longer dose of the precursor, or of a co-reactant with Al or Zn, was found to raise the deposit steeply, to several layers. All four functionals put every checked deposition from a halide, a carbonyl or RuO4 too far uphill, by about half of its enthalpy's mean size, so a lack of growth, or etching, may be false even where they agree. This model missed our pass mark against published processes (70% of each outcome right, and temperatures within 50 K, better than guessing their median and 75% in order). So did an earlier version, whose cases guided its changes. It ran at its own doses, on flat faces, and is fitted to no case, but wasn't built blind to any. Growth counted, self-limited or not, at any temperature that the paper tried, unless one foreign solid stayed favoured. The figures are rev-vdW-DF2's. Its new cases are too few for a pass. Of 6 processes that grew the metal, it grew it in 3, but all of those are just old cases with one more dose. In 6 that grew an oxide or a nitride, it grew no metal, but nothing else either. For 7 precursors, its temperatures of decomposition were a mean 219 K from the published ones (42% of the absolute temperature; +162 K with its sign), or 120 K (23%; +40 K) if their carbon can become graphite, against 85 K for guessing their median. Many of the published ones are only upper bounds, and one is disputed. On the old cases, which are no test of the changes, it grew the metal in 19 of the 24 that did (RPBE in 4, and rev-vdW-DF2 in 2 if every adsorbate crowds every other), and wrongly in 3 of the 11 that didn't. It was off by 78 K (16%; +58 K) in 18 lowest reported temperatures of growth, against 47 K for guessing, and by 267 K (50%; +255 K) in 8 of decomposition, or 126 K (24%; +37 K) with graphite, against 86 K. Temperatures outside 50 to 650 °C count as those ends, and without graphite 9 of the 15 precursors didn't decompose below 650 °C. Most of the processes that grew the metal burn the ligands of Ru, Rh or Ir, and none confirms the model's growth from a chloride, or of a silicide or an aluminide. The model also missed our pass mark on published processes for Co, Cu, Ni, Pt, W and four nitrides, with no silicide or aluminide among them. They were listed beforehand, but the model was then changed after runs on closely related cycles, and a few weren't calculated. In rev-vdW-DF2 it grew the metal in 13 of 15 that did (7 if every adsorbate crowds every other, and 4 in RPBE), though two of those were only a Cu precursor's own decomposition. The count stayed at 13 until more of nitrogen's steps were added, which made it 14, but that came after these results had been seen, so the gain is no test. It grew the metal in just 2 of 12 more that had been set aside as poorer tests. It grew a conducting nitride in 2 of 10 that did, and only from 450 °C. Of 28 that gave an oxide, another nitride or nothing, it wrongly grew the conductor in 11 (4 with that crowding), and nothing in 14. With O₂ or O₃ as the only co-reactant, all 12 processes of Co, Cu, Ni and W really gave oxides, but it gave the metal in 7. It was off by a mean 122 K (23% of the absolute temperature; +89 K with its sign) in 11 lowest reported temperatures of growth, most of all on the nitrides, against 79 K for guessing their median. In 11 temperatures of decomposition, many only bounds and none on Cu or Ni, it was off by 264 K (51%; +264 K), or 135 K (26%; +84 K) with graphite, against 66 K. Those figures count as 650 °C the 2 that didn't grow below that, and the 7 that didn't decompose (1 with graphite)."], "members": [{"member": "Mo₃Si(110)", "note": "No temperature can be given in rev-vdW-DF2, r²SCAN+rVV10 and RPBE. Any metal from the precursor by itself grows at this compound face's rates, though it would soon cover the face, so such growth may be false. The precursor's carbon has no sink in the model's main runs, so any that stays shuts the face, and limits the growth by assumption. A lack of deposition by the precursor alone, or a window's upper end, is therefore no sign that it's stable. In the other limit, if its carbon can also become graphite with no barrier, which may be too easy, the precursor alone still stops up to 650 °C in rev-vdW-DF2. Other residues, or fragments that don't reach bare C, can still shut the face, so that is no sign of stability either.", "optB88-vdW": 873.0}, {"member": "Mo₅Si₃(110)", "note": "No temperature can be given in RPBE. Any metal from the precursor by itself grows at this compound face's rates, though it would soon cover the face, so such growth may be false. The precursor's carbon has no sink in the model's main runs, so any that stays shuts the face, and limits the growth by assumption. A lack of deposition by the precursor alone, or a window's upper end, is therefore no sign that it's stable. In the other limit, if its carbon can also become graphite with no barrier, which may be too easy, the precursor alone first goes on depositing at 450 °C in rev-vdW-DF2. Only bare C atoms and chains become graphite, so any other fragments can jam the face, and delay that by over 100 K.", "rev-vdW-DF2": 723.0, "r²SCAN+rVV10": 648.0}, {"member": "hexagonal MoSi₂(10-11)", "note": "No temperature can be given in rev-vdW-DF2, r²SCAN+rVV10, optB88-vdW and RPBE. The precursor's carbon has no sink in the model's main runs, so any that stays shuts the face, and limits the growth by assumption. A lack of deposition by the precursor alone, or a window's upper end, is therefore no sign that it's stable. In the other limit, if its carbon can also become graphite with no barrier, which may be too easy, the precursor alone still stops up to 650 °C in rev-vdW-DF2. Other residues, or fragments that don't reach bare C, can still shut the face, so that is no sign of stability either."}, {"member": "tetragonal MoSi₂(110)", "note": "No temperature can be given in RPBE. Any metal from the precursor by itself grows at this compound face's rates, though it would soon cover the face, so such growth may be false. The precursor's carbon has no sink in the model's main runs, so any that stays shuts the face, and limits the growth by assumption. A lack of deposition by the precursor alone, or a window's upper end, is therefore no sign that it's stable. In the other limit, if its carbon can also become graphite with no barrier, which may be too easy, the precursor alone first goes on depositing at 225 °C in rev-vdW-DF2. Only bare C atoms and chains become graphite, so any other fragments can jam the face, and delay that by over 100 K.", "rev-vdW-DF2": 498.0, "r²SCAN+rVV10": 523.0, "optB88-vdW": 498.0}, {"member": "tetragonal MoSi₂(112)", "note": "No temperature can be given in rev-vdW-DF2, r²SCAN+rVV10, optB88-vdW and RPBE. The precursor's carbon has no sink in the model's main runs, so any that stays shuts the face, and limits the growth by assumption. A lack of deposition by the precursor alone, or a window's upper end, is therefore no sign that it's stable. In the other limit, if its carbon can also become graphite with no barrier, which may be too easy, the precursor alone still stops up to 650 °C in rev-vdW-DF2. Other residues, or fragments that don't reach bare C, can still shut the face, so that is no sign of stability either."}]}, {"quantity": "the width of the film's window of self-limited growth up to 400 °C, in K (25 for each temperature in it)", "methods_and_checks": ["Our own mean-field simulations of thermal ALD on one face of the film, every 25 °C from 50 to 650 °C, with rate constants from plane-wave DFT: rev-vdW-DF2's structures and vibrations, and each functional's single points. Doses are 10 Pa of the precursor for 2 s and 100 Pa of each co-reactant for 10 s. optB88-vdW is close kin to rev-vdW-DF2, and RPBE has no dispersion, which can give a molecule a false barrier to landing. The model has only the film's own surface and buries free carbon only where a quantity says so, so it can miss the decomposition that ends a real window. It assumes that by-products never return, so that an uphill cycle can run, that a dose of Si or B limits itself, and that just one layer of a compound film can react in a cycle, and mixes freely. It also assumes that H and a co-reactant's own species don't crowd the precursor's, though in DFT's layers they do. Many windows rest on that, so a note gives rev-vdW-DF2's value with shared crowding where it differs. Each cycle has its own list of steps, whose choice can change a carbon-bearing precursor's growth hundreds of times, and decide whether there is any. A full layer can jam, since a step's products need their whole size in it, which can give a false lack of growth. Growth can be very sensitive to those sizes: making one residue 7% smaller cut one cycle's a hundredfold, and giving fragments that differ only in H their own sizes, in place of one, moved some onsets by over 200 K, in several functionals alike. Growth counts as the film's where it's near its composition, the precursor doesn't go on depositing with its residues, and no one foreign solid stays favoured, with over one atom a nm² of its foreign elements on the face, through all the doses (in unlimited growth, the precursor's) of the last cycle, or of most of the last ones where they swing. One usually is after some dose, so a real film may be impure. Growth doesn't count as self-limited where a longer dose of the precursor, or of a co-reactant with Al or Zn, was found to raise the deposit steeply, to several layers. All four functionals put every checked deposition from a halide, a carbonyl or RuO4 too far uphill, by about half of its enthalpy's mean size, so a lack of growth, or etching, may be false even where they agree. This model missed our pass mark against published processes (70% of each outcome right, and temperatures within 50 K, better than guessing their median and 75% in order). So did an earlier version, whose cases guided its changes. It ran at its own doses, on flat faces, and is fitted to no case, but wasn't built blind to any. Growth counted, self-limited or not, at any temperature that the paper tried, unless one foreign solid stayed favoured. The figures are rev-vdW-DF2's. Its new cases are too few for a pass. Of 6 processes that grew the metal, it grew it in 3, but all of those are just old cases with one more dose. In 6 that grew an oxide or a nitride, it grew no metal, but nothing else either. For 7 precursors, its temperatures of decomposition were a mean 219 K from the published ones (42% of the absolute temperature; +162 K with its sign), or 120 K (23%; +40 K) if their carbon can become graphite, against 85 K for guessing their median. Many of the published ones are only upper bounds, and one is disputed. On the old cases, which are no test of the changes, it grew the metal in 19 of the 24 that did (RPBE in 4, and rev-vdW-DF2 in 2 if every adsorbate crowds every other), and wrongly in 3 of the 11 that didn't. It was off by 78 K (16%; +58 K) in 18 lowest reported temperatures of growth, against 47 K for guessing, and by 267 K (50%; +255 K) in 8 of decomposition, or 126 K (24%; +37 K) with graphite, against 86 K. Temperatures outside 50 to 650 °C count as those ends, and without graphite 9 of the 15 precursors didn't decompose below 650 °C. Most of the processes that grew the metal burn the ligands of Ru, Rh or Ir, and none confirms the model's growth from a chloride, or of a silicide or an aluminide. The model also missed our pass mark on published processes for Co, Cu, Ni, Pt, W and four nitrides, with no silicide or aluminide among them. They were listed beforehand, but the model was then changed after runs on closely related cycles, and a few weren't calculated. In rev-vdW-DF2 it grew the metal in 13 of 15 that did (7 if every adsorbate crowds every other, and 4 in RPBE), though two of those were only a Cu precursor's own decomposition. The count stayed at 13 until more of nitrogen's steps were added, which made it 14, but that came after these results had been seen, so the gain is no test. It grew the metal in just 2 of 12 more that had been set aside as poorer tests. It grew a conducting nitride in 2 of 10 that did, and only from 450 °C. Of 28 that gave an oxide, another nitride or nothing, it wrongly grew the conductor in 11 (4 with that crowding), and nothing in 14. With O₂ or O₃ as the only co-reactant, all 12 processes of Co, Cu, Ni and W really gave oxides, but it gave the metal in 7. It was off by a mean 122 K (23% of the absolute temperature; +89 K with its sign) in 11 lowest reported temperatures of growth, most of all on the nitrides, against 79 K for guessing their median. In 11 temperatures of decomposition, many only bounds and none on Cu or Ni, it was off by 264 K (51%; +264 K), or 135 K (26%; +84 K) with graphite, against 66 K. Those figures count as 650 °C the 2 that didn't grow below that, and the 7 that didn't decompose (1 with graphite)."], "members": [{"member": "Mo₃Si(110)", "note": "Any metal from the precursor by itself grows at this compound face's rates, though it would soon cover the face, so such growth may be false. The precursor's carbon has no sink in the model's main runs, so any that stays shuts the face, and limits the growth by assumption. A lack of deposition by the precursor alone, or a window's upper end, is therefore no sign that it's stable. In the other limit, if its carbon can also become graphite with no barrier, which may be too easy, the precursor alone still stops up to 650 °C in rev-vdW-DF2. Other residues, or fragments that don't reach bare C, can still shut the face, so that is no sign of stability either.", "rev-vdW-DF2": 0.0, "r²SCAN+rVV10": 0.0, "optB88-vdW": 0.0, "RPBE": 0.0}, {"member": "Mo₅Si₃(110)", "note": "Any metal from the precursor by itself grows at this compound face's rates, though it would soon cover the face, so such growth may be false. The precursor's carbon has no sink in the model's main runs, so any that stays shuts the face, and limits the growth by assumption. A lack of deposition by the precursor alone, or a window's upper end, is therefore no sign that it's stable. In the other limit, if its carbon can also become graphite with no barrier, which may be too easy, the precursor alone first goes on depositing at 450 °C in rev-vdW-DF2. Only bare C atoms and chains become graphite, so any other fragments can jam the face, and delay that by over 100 K.", "rev-vdW-DF2": 0.0, "r²SCAN+rVV10": 0.0, "optB88-vdW": 0.0, "RPBE": 0.0}, {"member": "hexagonal MoSi₂(10-11)", "note": "The precursor's carbon has no sink in the model's main runs, so any that stays shuts the face, and limits the growth by assumption. A lack of deposition by the precursor alone, or a window's upper end, is therefore no sign that it's stable. In the other limit, if its carbon can also become graphite with no barrier, which may be too easy, the precursor alone still stops up to 650 °C in rev-vdW-DF2. Other residues, or fragments that don't reach bare C, can still shut the face, so that is no sign of stability either.", "rev-vdW-DF2": 0.0, "r²SCAN+rVV10": 0.0, "optB88-vdW": 0.0, "RPBE": 0.0}, {"member": "tetragonal MoSi₂(110)", "note": "Any metal from the precursor by itself grows at this compound face's rates, though it would soon cover the face, so such growth may be false. The precursor's carbon has no sink in the model's main runs, so any that stays shuts the face, and limits the growth by assumption. A lack of deposition by the precursor alone, or a window's upper end, is therefore no sign that it's stable. In the other limit, if its carbon can also become graphite with no barrier, which may be too easy, the precursor alone first goes on depositing at 225 °C in rev-vdW-DF2. Only bare C atoms and chains become graphite, so any other fragments can jam the face, and delay that by over 100 K. Growth counts as self-limited at 400 °C in r²SCAN+rVV10, though it's unlimited at a lower temperature. Only thresholds tell the two apart, so it may still rise in step with the dose. In rev-vdW-DF2 at 400 °C a dose converts or removes nearly all of the main solid in the one layer within reach, so with a deeper reach it might go on.", "rev-vdW-DF2": 0.0, "r²SCAN+rVV10": 0.0, "optB88-vdW": 0.0, "RPBE": 0.0}, {"member": "tetragonal MoSi₂(112)", "note": "The precursor's carbon has no sink in the model's main runs, so any that stays shuts the face, and limits the growth by assumption. A lack of deposition by the precursor alone, or a window's upper end, is therefore no sign that it's stable. In the other limit, if its carbon can also become graphite with no barrier, which may be too easy, the precursor alone still stops up to 650 °C in rev-vdW-DF2. Other residues, or fragments that don't reach bare C, can still shut the face, so that is no sign of stability either. Near or below the simulated amounts of Si*, DFT's layers rebuild the face or react, so their saturation is unsure, and a real face may go on reacting.", "rev-vdW-DF2": 0.0, "r²SCAN+rVV10": 0.0, "optB88-vdW": 0.0, "RPBE": 0.0}], "agreement": {"margin": 25.0, "all methods but RPBE": {"on_each_member's_sign": {"agree": 0, "disagree": 0, "too_close_to_tell": 5}, "on_each_pair's_order": {"agree": 0, "disagree": 0, "too_close_to_tell": 10}}, "all methods": {"on_each_member's_sign": {"agree": 0, "disagree": 0, "too_close_to_tell": 5}, "on_each_pair's_order": {"agree": 0, "disagree": 0, "too_close_to_tell": 10}}, "r²SCAN+rVV10 against rev-vdW-DF2": {"on_each_member's_sign": {"agree": 0, "disagree": 0, "too_close_to_tell": 5}, "on_each_pair's_order": {"agree": 0, "disagree": 0, "too_close_to_tell": 10}, "mean_difference": 0.0, "mean_absolute_difference_as_percent_of_the_mean_size": null, "mean_absolute_difference_in_changes_between_members_as_percent_of_their_mean_size": null}, "optB88-vdW against rev-vdW-DF2": {"on_each_member's_sign": {"agree": 0, "disagree": 0, "too_close_to_tell": 5}, "on_each_pair's_order": {"agree": 0, "disagree": 0, "too_close_to_tell": 10}, "mean_difference": 0.0, "mean_absolute_difference_as_percent_of_the_mean_size": null, "mean_absolute_difference_in_changes_between_members_as_percent_of_their_mean_size": null}, "RPBE against rev-vdW-DF2": {"on_each_member's_sign": {"agree": 0, "disagree": 0, "too_close_to_tell": 5}, "on_each_pair's_order": {"agree": 0, "disagree": 0, "too_close_to_tell": 10}, "mean_difference": 0.0, "mean_absolute_difference_as_percent_of_the_mean_size": null, "mean_absolute_difference_in_changes_between_members_as_percent_of_their_mean_size": null}}}]}